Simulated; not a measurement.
{"property": "local vibrational modes of a defect", "host": "β-Ga₂O₃", "formula": "Ga2O3", "defect": "an interstitial H", "symbol": "H_i", "charge": "+1", "space_group_of_the_host": "C2/m", "series": ["Local modes of an interstitial atom in β-Ga₂O₃", "Local modes of H_i in β-Ga₂O₃, by charge", "Local modes of H_i(+1) across hosts"], "method": "Every value is calculated by DFT, and not measured, in the plane-wave PAW program VASP 6.6.1, and is in the meta-GGA r²SCAN unless it's under another method's name. The cell has 80 sites, on the lattice of r²SCAN in our DFT code, with one mean-value k-point, a cutoff of 500 eV and the PAW files Ga_d_GW, H_GW and O_GW_new. Its charge has a uniform background, and its forces no correction for that. Each run began with a rough one in PBEsol, from neutral atoms, whose mismatch in charge can set off a BRMIX warning there. The form and spin that it starts from were the lowest at this charge in HSE06, in a search of many sites, shapes and spins in our DFT code, on an earlier build, in which this charge is stable for some Fermi levels. That leaves out states whose carrier spreads into the host's bands. Such a search misses a lower form in about 4% of cases. r²SCAN relaxed that start, and moved the light atom (H#1) by ±0.02 Å along three axes. The other force constants began as the perfect supercell's in r²SCAN, with guessed springs for new bonds. Those that a local mode needs were then calculated, by further moves along it, until at least 95% of it lay along calculated moves. That analysis is by our own code. To compare methods, the screened hybrid HSE06 and the GGAs PBEsol and RPBE were each set to relax the defect in that cell, and to move it there along the highest of those modes, up to three (only the highest of a degenerate set), allowing for a small change in their shape. All keep that one lattice. Each method's own would change its values. A stretch's anharmonic levels solve Schrödinger's equation on r²SCAN's curve along that mode alone. That leaves out its coupling to bends, rotation and the neighbours' own motion, which matters most for H between two atoms or in a strong hydrogen bond. There is no dispersion term, spin–orbit coupling, temperature or zero-point expansion of the lattice.", "lab_check": "For modes of H, r²SCAN passed a check against 43 measured lines, mostly stretches, in Si, Ge, III–V and II–VI compounds and oxides. Taking the anharmonic fundamental where one is given, it was 3.3% off on average and 12% at worst, and its changes between defects in one host were 15% off, with the right sign in all 61 that were over 3%. Ten of those stretches have only a harmonic value, which was 5% too high on average. With the same anharmonic shifts, HSE06 was about 4% off (mostly too high), PBEsol 6% (mostly too low) and RPBE 3%. Over both H and heavier atoms, 45 isotope shifts were 4.6% off. Most of the measured lines were read in abstracts, reviews and tables, and no mode in a gap of the host's bands was among them.", "known_error": "In 95 defects in oxides, nitrides and other crystals with wide gaps, a cell of about twice this size changed local modes by 0.5% on average and 2.6% at most, but for one that relaxed otherwise. A 2×2×2 k-mesh changed those of about 120 defects by 0.2% on average and 3% at most. Harder PAW files at 950 eV changed 115 defects' modes by 0.5% on average and 7% at most. Moving every atom changed three defects' by at most 0.2%. A mode near a band's edge can count as local in one cell and not in another, and one can be missed if it's weakly localised, above all in a gap, or if it lies mostly on a displaced neighbour. Under 1,000 cm⁻¹ HSE06's values, which come from its forces, are now and then rough. ", "definitions": "A local mode here lies outside the perfect crystal's phonon bands (over 1% above their top, or in a gap and 2.5% clear of them), and has at least 30% of its kinetic energy on the light atoms and their neighbours. The defect's other atoms may have modes of their own, which are given apart, and only where they were calculated and lie over 2% above the bands. The point group is that of the atoms within about 3 Å of the defect, to 0.05 Å. Modes that it makes degenerate are given as one, at their mean, since the cell's shape and its k-points can split them, and can lower the point group too. Wavenumbers are harmonic unless they're called anharmonic, and are for each element's commonest isotope. Whether a mode shows in infrared absorption or Raman scattering isn't calculated. A light atom's force constants and own wavenumbers are with every other atom held, along its three principal axes, and aren't lines of a spectrum. Its quartiles are those of the wavenumbers among which its kinetic energy along that axis is shared once all atoms move. Inside the host's bands these are rough, since they rest mostly on the perfect crystal's force constants, and are no sharp lines. A small v is a vacancy.", "structure_in_r²SCAN": {"shape": "One H lies between the sites, with 1 O at 1.06 Å.", "point_group": "Cs", "atoms_Å": {"H#1": "0.000 0.000 0.000", "O#2": "0.183 -0.002 -1.046", "O#3": "-0.254 0.003 1.392"}, "largest_force_left_eV/Å": 0.01}, "electrons_in_r²SCAN": {"net_spin_μB": 0, "least_gap_within_one_spin_at_the_k_point_eV": 3.95, "energies_of_other_net_spins_above_it_unrelaxed_eV": {"2 μB": 3.93}}, "top_of_the_host's_phonon_bands_in_r²SCAN": "809 cm⁻¹, from the force constants of a perfect cell of 170 sites. Those lack the long-range field of the longest longitudinal optical waves, which may lie higher, or in a gap. Without that field a gap among the optical bands can also close, and a mode in it then isn't listed.", "local_modes": [{"r²SCAN_wavenumber_cm⁻¹": 2036, "degeneracy": 1, "lies": "152% above the host's phonon bands", "motion": "It mainly stretches O#2–H#1.", "shares_of_its_kinetic_energy": {"H#1": 0.91, "O#2": 0.08}, "moves_for_a_longest_of_1": {"H#1": "-0.13 0.00 0.99", "O#2": "0.01 0.00 -0.07"}, "changes_of_bonds_with_those_moves": {"H#1–O#2": 1.07}, "isotopes_in_r²SCAN": [{"change": "D in place of H at H#1", "wavenumber_cm⁻¹": 1507, "shift_cm⁻¹": -529.1, "ratio_of_H's_to_D's": 1.351}, {"change": "¹⁸O in place of ¹⁶O at O#2", "wavenumber_cm⁻¹": 2027, "shift_cm⁻¹": -9.0}], "anharmonic_in_r²SCAN": {"fundamental_cm⁻¹": "not given, as the stretch pulls on the neighbours too hard for one coordinate to describe it, which makes its harmonic value rough too", "change_in_O#2–H#1_in_Å_and_energy_in_eV": ["-0.334 3.052", "-0.167 0.396", "0.000 0.000", "0.167 0.097", "0.334 0.207", "0.501 0.484", "0.668 1.805"]}, "by_method_cm⁻¹": {"r²SCAN": 2036, "HSE06": 2148, "PBEsol": 1279, "RPBE": 1962}, "methods'_range_as_%_of_their_mean": 46.8}, {"r²SCAN_wavenumber_cm⁻¹": 1395, "degeneracy": 1, "lies": "72% above the host's phonon bands", "motion": "H#1 moves across its bond to O#2: a bend, or wag.", "shares_of_its_kinetic_energy": {"H#1": 0.96, "O#2": 0.03}, "moves_for_a_longest_of_1": {"H#1": "-0.05 1.00 -0.01"}, "isotopes_in_r²SCAN": [{"change": "D in place of H at H#1", "wavenumber_cm⁻¹": 1008, "shift_cm⁻¹": -386.3, "ratio_of_H's_to_D's": 1.383}, {"change": "¹⁸O in place of ¹⁶O at O#2", "wavenumber_cm⁻¹": 1393, "shift_cm⁻¹": -1.9}], "by_method_cm⁻¹": {"r²SCAN": 1395, "HSE06": 1423, "PBEsol": 1425, "RPBE": 1376}, "methods'_range_as_%_of_their_mean": 3.5}, {"r²SCAN_wavenumber_cm⁻¹": 1367, "degeneracy": 1, "lies": "69% above the host's phonon bands", "motion": "H#1 moves across its bond to O#2: a bend, or wag.", "shares_of_its_kinetic_energy": {"H#1": 0.96, "O#2": 0.02}, "moves_for_a_longest_of_1": {"H#1": "-0.99 -0.05 -0.14"}, "isotopes_in_r²SCAN": [{"change": "D in place of H at H#1", "wavenumber_cm⁻¹": 987, "shift_cm⁻¹": -380.2, "ratio_of_H's_to_D's": 1.385}, {"change": "¹⁸O in place of ¹⁶O at O#2", "wavenumber_cm⁻¹": 1366, "shift_cm⁻¹": -1.8}], "by_method_cm⁻¹": {"r²SCAN": 1367, "HSE06": 1372, "PBEsol": 1394, "RPBE": 1347}, "methods'_range_as_%_of_their_mean": 3.5}], "light_atoms_in_r²SCAN": [{"atom": "H#1", "neighbours_Å": {"O#2": 1.062}, "nearest_N_O_or_F_that_it_faces": "O#3, at 1.42 Å from it and 2.48 Å from O#2, with an angle of 180° at the H", "principal_axes": [{"axis": "-0.12 0.00 0.99", "force_constant_eV/Å²": 14.0, "own_wavenumber_cm⁻¹": 1946, "quartiles_cm⁻¹": [2040, 2040, 2040]}, {"axis": "-0.05 1.00 0.00", "force_constant_eV/Å²": 6.99, "own_wavenumber_cm⁻¹": 1373, "quartiles_cm⁻¹": [1390, 1390, 1390]}, {"axis": "0.99 0.05 0.12", "force_constant_eV/Å²": 6.71, "own_wavenumber_cm⁻¹": 1346, "quartiles_cm⁻¹": [1370, 1370, 1370]}], "harmonic_zero_point_energy_saved_by_D_meV": 83}], "bonds_by_method_Å": {"H#1–O#2": {"r²SCAN": 1.062, "HSE06": 1.053, "PBEsol": 1.15, "RPBE": 1.072}, "H#1···O#3": {"r²SCAN": 1.415, "HSE06": 1.414, "PBEsol": 1.284, "RPBE": 1.413}}, "host_crystal": {"primitive_cell_Å": ["0.0000 3.0398 0.0000", "-1.3888 0.0000 5.6410", "6.1283 -1.5199 0.0022"], "supercell_matrices": {"80 sites": [[-1, 1, -1], [2, 0, -1], [-3, -1, -1]]}}, "run_times": ["r²SCAN relaxation, force constants and local modes, in VASP, in the small cell (81 atoms): 3,116 s on 16 vCPUs (AMD EPYC).", "HSE06 relaxation and displacements, in VASP, in the small cell (81 atoms): 4,312 s on 32 vCPUs (AMD EPYC).", "PBEsol relaxation and displacements, in VASP, in the small cell (81 atoms): 1,056 s on 16 vCPUs (Intel Xeon).", "RPBE relaxation and displacements, in VASP, in the small cell (81 atoms): 464 s on 16 vCPUs (AMD EPYC).", "r²SCAN single point at another spin, in VASP, in the small cell (81 atoms): 225 s on 16 vCPUs (Intel Xeon)."]}